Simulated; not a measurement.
{"material": "P2₁/c SrNb₂O₆(010) on F-43m ZnS(110)", "family": "junctions of semiconductors and insulators", "design": {"substrate": "ZnS", "film": "SrNb2O6", "fit": 1}, "method": "One abrupt interface between two stoichiometric slabs in vacuum, at 0 K, with the film strained to the substrate. Indices are on the axes of each space group's standard setting. Each crystal was relaxed beforehand in r²SCAN+rVV10 in VASP. The learned potential PET-MAD ranked its faces and endings, and with D3 chose the arrangement, and but for magnetic metals and some other magnets set the film's thinning and inner displacements and each slab's far face, which DFT holds as they are. r²SCAN+rVV10 in our DFT code (PAW, 480 eV, dipole correction) relaxed up to 6 Å on each side of the interface, and the same atoms of each slab alone, for up to three pairs of endings. The values are those of the pair with the highest work of separation less the cost of its two cuts, which is the potential's less what the bare slabs gain in DFT. Band edges are those of the unstrained bulk crystals in HSE06, plus any spin–orbit shift from r²SCAN in VASP, lined up by the atoms' potentials in each slab's middle, and followed to the interface along any field there.", "check_against_measurements": {"summary": "The valence offsets were compared with published measurements on 103 pairs, whatever face was measured, and the conduction offsets on 40, many of them derived from measured gaps. They were 0.91 and 0.93 eV off (root mean square). Half of the valence offsets were within 0.38 eV, but 19 missed by over 1 eV, and the worst by 3.9 eV. Sorted afterwards, those with a face that is said to be made neutral by a partly filled plane, or with a warning of a field, did no better than predicting no change, and those with a gap of over 6 eV were about 1.2 eV off. The work and the dipole are unchecked. About a fifth of the library was added after this comparison: most of its magnets, ordered alloys and semimetals, every crystal of over 24 atoms, and those with Pr, Nd or a noble gas.", "properties": {"valence offset": {"bar": "missed, with a mean error in a change of 0.92 eV, against a bar of 0.35 and 1.76 for predicting no change", "least_change_taken_as_resolved": "0.95 eV"}, "conduction offset": {"bar": "missed, with a mean error in a change of 0.70 eV, against a bar of 0.35 and 1.42 for predicting no change", "least_change_taken_as_resolved": "0.95 eV"}}}, "known_limit": "Our DFT code often warns that a k-mesh, which is shifted off Γ, lacks the crystal's symmetry. For 107 bulk crystals with that warning, the HSE06 gaps were within 0.1 eV of VASP's. Its effect on the slabs is untested.", "warnings": ["Only those faces of SrNb₂O₆ that have small cells were tried, so it may have one of lower energy.", "Nothing tests how far the two crystals would react in time, or whether this interface could be grown. Other faces, endings or oxygen contents can give very different values."], "substrate": {"formula": "ZnS", "space_group": "F-43m", "lattice_lengths_A": [5.37, 5.37, 5.37], "face": "(110)", "cells_in_the_ending": 1, "outer_planes_before_relaxing": "ZnS, ZnS at 1.9 Å", "on_the_relaxed_bare_face": "each element's outermost atom lies at a depth of 0.0 Å for S and 0.6 Å for Zn", "hse06_gap_eV": 3.4, "r2scan_rvv10_gap_without_spin_orbit_coupling_eV": 2.7, "spin_orbit_coupling_included": true, "bare_ionisation_energy_eV": 6.79, "bare_electron_affinity_eV": 3.39}, "film": {"formula": "SrNb2O6", "space_group": "P2_1/c", "lattice_lengths_A": [7.688, 5.586, 11.003], "face": "(010)", "cells_in_the_ending": 1, "outer_planes_before_relaxing": "O₂, O₃ at 0.4 Å, SrNb₂O at 1.0 Å, SrNb₂O at 1.4 Å", "on_the_relaxed_bare_face": "each element's outermost atom lies at a depth of 0.0 Å for O, 0.9 Å for Nb and 1.2 Å for Sr", "note": "The lattice lengths are the unstrained crystal's, and the bare levels the strained film's.", "hse06_gap_eV": 4.51, "r2scan_rvv10_gap_without_spin_orbit_coupling_eV": 3.51, "spin_orbit_coupling_included": true, "bare_ionisation_energy_eV": 7.78, "bare_electron_affinity_eV": 3.27}, "fit": "1 cell of SrNb₂O₆(010) on 4 of ZnS(110), with [100] along [1-10], in 81.6 Å² and 206 atoms; the film is strained by −1.1% and −2.5% in the plane and +1.9% along its normal", "values": {"valence_offset_eV": -1.85, "conduction_offset_eV": -0.74, "work_of_separation_J_per_m2": 0.55, "shortest_distance_across_A": 2.02, "interface_dipole_eV": -0.86, "alignment": "staggered (type II), with the lower conduction edge in SrNb₂O₆ and the higher valence edge in ZnS"}, "standard_errors": {}, "definitions": {"valence_offset_eV": "The film's valence edge less the substrate's.", "conduction_offset_eV": "The film's conduction edge less the substrate's.", "work_of_separation_J_per_m2": "The energy to part the interface into two relaxed slabs, with the film still strained.", "shortest_distance_across_A": "The shortest distance between an atom of the substrate and one of the film.", "interface_dipole_eV": "How far joining raises the film's levels against the substrate's, from where a common vacuum level puts them."}, "search": ["the learned potential PET-MAD, with D3's dispersion, relaxed 32 placings, and has a work of separation of 0.56 J/m² for this one", "ZnS ends, before relaxing and in one cell of its face, in ZnS, ZnS at 1.9 Å", "SrNb₂O₆ ends, before relaxing and in one cell of its face, in O₂, O₃ at 0.4 Å, SrNb₂O at 1.0 Å, SrNb₂O at 1.4 Å"], "other_endings": [], "bonding": "shortest distance across 2.02 Å (O–Zn, the film's atom first); contacts within 1.17 times their covalent radii and 0.7 Å of both atoms' shortest: O–Zn 2.5 per nm² at 2.02–2.03 Å, Sr–S 1.2 per nm² at 3.16 Å", "structure": {"cell_A": [[7.595, 0.0, 0.0], [0.0, 10.741, 0.0], [0.0, 0.0, 51.84]], "symbols": "Zn S Zn S Zn S Zn S Zn S Zn S Zn S Zn S Zn S Zn S Zn S Zn S Zn S Zn S Zn S Zn S Zn S Zn S Zn S Zn S Zn S Zn S Zn S Zn S Zn S Zn S Zn S Zn S Zn S Zn S Zn S Zn S Zn S Zn S Zn S Zn S Zn S Zn S Zn S Zn S O O O O O Sr Nb O Nb Nb O Nb Sr O O O O O O O O O O Sr Nb O Nb Nb O Nb Sr O O O O O O O O O O Sr Nb O Nb Nb O Nb Sr O O O O O O O O O O Sr Nb O Nb Nb O Nb Sr O O O O O O O O O O Sr Nb O Nb Nb O Nb Sr O O O O O O O O O O Sr Nb O Nb Nb O Nb Sr O O O O O O O O O O Sr Nb O Nb Nb O Nb Sr O O O O O", "substrate_atoms": 80, "positions_from_the_learned_potential_A": [[1.9, 3.07, 7.22], [3.8, 4.12, 6.66], [0.0, 10.74, 8.6], [1.9, 1.34, 8.7], [1.9, 2.7, 10.61], [0.0, 4.05, 10.56], [3.8, 5.37, 12.48], [1.9, 1.34, 12.48], [1.9, 2.69, 14.38], [3.8, 4.03, 14.38], [0.0, 0.0, 16.27], [1.9, 1.34, 16.27], [1.9, 2.69, 18.17], [0.0, 4.03, 18.17], [7.59, 10.65, 20.14], [1.9, 1.25, 20.01], [1.9, 2.65, 21.86], [7.59, 3.98, 21.73], [0.01, 0.42, 23.81], [1.89, 1.68, 23.84], [1.9, 8.44, 7.22], [3.8, 9.49, 6.66], [0.0, 5.37, 8.6], [1.9, 6.71, 8.7], [1.9, 8.07, 10.61], [0.0, 9.42, 10.56], [3.8, 10.74, 12.48], [1.9, 6.71, 12.48], [1.9, 8.06, 14.38], [3.8, 9.4, 14.38], [0.0, 5.37, 16.27], [1.9, 6.71, 16.27], [1.9, 8.06, 18.17], [0.0, 9.4, 18.17], [7.59, 5.48, 19.98], [1.9, 6.81, 20.14], [1.9, 8.09, 22.17], [7.59, 9.43, 22.17], [0.04, 5.54, 23.3], [1.9, 6.57, 24.05], [5.69, 3.07, 7.22], [7.59, 4.12, 6.66], [3.8, 10.74, 8.6], [5.7, 1.34, 8.7], [5.7, 2.7, 10.61], [3.8, 4.05, 10.56], [0.0, 5.37, 12.48], [5.7, 1.34, 12.48], [5.7, 2.69, 14.38], [0.0, 4.03, 14.38], [3.8, 0.0, 16.27], [5.7, 1.34, 16.27], [5.7, 2.69, 18.17], [3.8, 4.03, 18.17], [3.8, 10.65, 20.14], [5.7, 1.27, 20.03], [5.69, 2.64, 21.9], [3.79, 3.98, 21.73], [3.78, 0.42, 23.81], [5.69, 1.65, 23.89], [5.69, 8.44, 7.22], [7.59, 9.49, 6.66], [3.8, 5.37, 8.6], [5.7, 6.71, 8.7], [5.7, 8.07, 10.61], [3.8, 9.42, 10.56], [0.0, 10.74, 12.48], [5.7, 6.71, 12.48], [5.7, 8.06, 14.38], [0.0, 9.4, 14.38], [3.8, 5.37, 16.27], [5.7, 6.71, 16.27], [5.7, 8.06, 18.17], [3.8, 9.4, 18.17], [3.8, 5.48, 19.98], [5.7, 6.82, 20.14], [5.69, 8.09, 22.18], [3.8, 9.43, 22.17], [3.76, 5.54, 23.3], [5.7, 6.49, 23.99], [7.48, 10.15, 45.18], [3.91, 10.15, 45.18], [1.89, 1.4, 44.91], [7.5, 7.07, 44.67], [3.89, 7.07, 44.67], [1.9, 4.78, 43.99], [0.04, 1.16, 44.22], [1.89, 8.92, 43.72], [3.74, 1.16, 44.22], [3.8, 8.72, 43.94], [5.69, 1.47, 44.5], [7.58, 8.71, 43.94], [5.69, 5.62, 43.64], [3.55, 2.96, 43.42], [0.24, 2.96, 43.41], [5.69, 8.9, 43.36], [3.62, 0.22, 42.69], [0.15, 0.22, 42.68], [0.27, 5.41, 42.38], [3.51, 5.41, 42.38], [5.69, 3.69, 42.0], [0.21, 8.25, 41.87], [3.58, 8.26, 41.86], [5.69, 10.52, 41.32], [7.52, 3.44, 41.41], [5.69, 6.58, 41.27], [3.83, 3.44, 41.4], [3.8, 6.64, 40.96], [1.89, 3.39, 41.21], [0.09, 6.62, 40.95], [1.89, 10.01, 41.04], [4.19, 1.89, 40.41], [7.19, 1.9, 40.39], [1.9, 6.49, 40.33], [4.03, 4.68, 39.95], [7.36, 4.7, 39.96], [7.31, 10.1, 39.54], [4.06, 10.1, 39.54], [1.9, 1.06, 39.14], [7.2, 7.26, 39.08], [4.16, 7.26, 39.06], [1.89, 4.65, 38.52], [0.13, 1.22, 38.51], [1.87, 8.81, 38.48], [3.85, 1.23, 38.49], [3.73, 8.85, 38.14], [5.7, 1.27, 38.14], [7.45, 8.85, 38.11], [5.68, 5.43, 38.1], [3.41, 2.82, 37.56], [0.38, 2.81, 37.54], [5.67, 9.02, 37.49], [3.51, 10.72, 37.09], [0.26, 10.71, 37.08], [0.26, 5.34, 36.7], [3.51, 5.35, 36.69], [5.67, 3.65, 36.29], [0.38, 8.18, 36.24], [3.41, 8.19, 36.22], [5.68, 0.06, 35.67], [7.45, 3.48, 35.67], [5.7, 6.64, 35.63], [3.73, 3.47, 35.64], [3.84, 6.6, 35.29], [1.87, 3.43, 35.3], [0.13, 6.59, 35.26], [1.89, 10.02, 35.26], [4.17, 1.89, 34.72], [7.19, 1.9, 34.69], [1.91, 6.43, 34.63], [4.06, 4.73, 34.24], [7.32, 4.74, 34.24], [7.31, 10.1, 33.85], [4.06, 10.1, 33.85], [1.9, 1.06, 33.45], [7.2, 7.26, 33.39], [4.16, 7.26, 33.37], [1.89, 4.65, 32.83], [0.13, 1.22, 32.82], [1.87, 8.81, 32.79], [3.85, 1.23, 32.8], [3.73, 8.85, 32.44], [5.7, 1.27, 32.45], [7.45, 8.85, 32.42], [5.68, 5.43, 32.41], [3.41, 2.82, 31.87], [0.38, 2.81, 31.85], [5.67, 9.02, 31.8], [3.51, 10.72, 31.39], [0.26, 10.71, 31.39], [0.24, 5.36, 30.98], [3.54, 5.37, 30.98], [5.68, 3.58, 30.59], [0.39, 8.17, 30.54], [3.39, 8.18, 30.52], [5.68, 0.08, 29.95], [7.5, 3.47, 29.99], [5.69, 6.7, 29.82], [3.76, 3.46, 29.98], [3.79, 6.62, 29.54], [1.88, 3.49, 29.62], [0.07, 6.61, 29.53], [1.89, 10.21, 29.63], [4.01, 1.82, 29.06], [7.36, 1.83, 29.06], [1.89, 6.41, 28.93], [4.08, 4.69, 28.56], [7.3, 4.69, 28.56], [7.39, 9.89, 28.28], [3.98, 9.88, 28.28], [1.89, 1.13, 27.58], [7.29, 7.11, 27.54], [4.09, 7.11, 27.54], [1.89, 4.58, 27.22], [0.01, 1.38, 27.05], [1.89, 8.66, 26.6], [3.79, 1.38, 27.05], [3.85, 8.87, 26.79], [5.69, 1.13, 27.2], [7.51, 8.87, 26.79], [5.69, 5.0, 26.79], [3.74, 3.05, 26.37], [0.05, 3.05, 26.37], [5.69, 8.82, 26.11], [3.66, 10.65, 25.75], [0.12, 10.65, 25.75]], "relaxed_positions_A": [[1.9, 3.07, 7.22], [3.8, 4.12, 6.66], [0.0, 10.74, 8.6], [1.9, 1.34, 8.7], [1.9, 2.7, 10.61], [0.0, 4.05, 10.56], [3.8, 5.37, 12.48], [1.9, 1.34, 12.48], [1.9, 2.69, 14.38], [3.8, 4.03, 14.38], [0.0, 0.0, 16.27], [1.9, 1.34, 16.27], [1.9, 2.69, 18.17], [0.0, 4.03, 18.17], [7.59, 10.66, 20.14], [1.9, 1.25, 20.02], [1.9, 2.65, 21.85], [7.59, 3.98, 21.73], [0.01, 0.42, 23.8], [1.89, 1.69, 23.85], [1.9, 8.44, 7.22], [3.8, 9.49, 6.66], [0.0, 5.37, 8.6], [1.9, 6.71, 8.7], [1.9, 8.07, 10.61], [0.0, 9.42, 10.56], [3.8, 10.74, 12.48], [1.9, 6.71, 12.48], [1.9, 8.06, 14.38], [3.8, 9.4, 14.38], [0.0, 5.37, 16.27], [1.9, 6.71, 16.27], [1.9, 8.06, 18.17], [0.0, 9.4, 18.17], [7.59, 5.47, 19.97], [1.9, 6.81, 20.14], [1.9, 8.07, 22.16], [7.6, 9.41, 22.18], [0.03, 5.51, 23.32], [1.9, 6.55, 24.07], [5.69, 3.07, 7.22], [7.59, 4.12, 6.66], [3.8, 10.74, 8.6], [5.7, 1.34, 8.7], [5.7, 2.7, 10.61], [3.8, 4.05, 10.56], [0.0, 5.37, 12.48], [5.7, 1.34, 12.48], [5.7, 2.69, 14.38], [0.0, 4.03, 14.38], [3.8, 0.0, 16.27], [5.7, 1.34, 16.27], [5.7, 2.69, 18.17], [3.8, 4.03, 18.17], [3.8, 10.66, 20.14], [5.7, 1.26, 20.03], [5.69, 2.64, 21.89], [3.8, 3.98, 21.73], [3.78, 0.42, 23.8], [5.69, 1.65, 23.88], [5.69, 8.44, 7.22], [7.59, 9.49, 6.66], [3.8, 5.37, 8.6], [5.7, 6.71, 8.7], [5.7, 8.07, 10.61], [3.8, 9.42, 10.56], [0.0, 10.74, 12.48], [5.7, 6.71, 12.48], [5.7, 8.06, 14.38], [0.0, 9.4, 14.38], [3.8, 5.37, 16.27], [5.7, 6.71, 16.27], [5.7, 8.06, 18.17], [3.8, 9.4, 18.17], [3.8, 5.47, 19.97], [5.7, 6.81, 20.14], [5.7, 8.08, 22.16], [3.79, 9.41, 22.18], [3.77, 5.51, 23.32], [5.7, 6.49, 24.01], [7.48, 10.17, 45.2], [3.91, 10.17, 45.2], [1.89, 1.42, 44.93], [7.5, 7.08, 44.69], [3.89, 7.08, 44.69], [1.9, 4.79, 44.01], [0.04, 1.17, 44.24], [1.89, 8.94, 43.74], [3.74, 1.18, 44.24], [3.8, 8.73, 43.97], [5.69, 1.49, 44.52], [7.58, 8.73, 43.96], [5.69, 5.64, 43.66], [3.55, 2.98, 43.44], [0.24, 2.97, 43.43], [5.69, 8.92, 43.38], [3.62, 0.24, 42.71], [0.16, 0.23, 42.7], [0.27, 5.42, 42.41], [3.51, 5.43, 42.4], [5.69, 3.7, 42.02], [0.21, 8.26, 41.89], [3.58, 8.27, 41.88], [5.69, 10.53, 41.34], [7.52, 3.46, 41.43], [5.7, 6.6, 41.29], [3.83, 3.46, 41.42], [3.8, 6.65, 40.98], [1.89, 3.4, 41.23], [0.09, 6.64, 40.97], [1.89, 10.03, 41.06], [4.19, 1.9, 40.43], [7.19, 1.91, 40.42], [1.9, 6.51, 40.35], [4.03, 4.7, 39.98], [7.36, 4.71, 39.98], [7.32, 10.12, 39.56], [4.06, 10.11, 39.56], [1.91, 1.07, 39.16], [7.2, 7.28, 39.1], [4.17, 7.27, 39.08], [1.89, 4.66, 38.54], [0.13, 1.24, 38.54], [1.87, 8.83, 38.5], [3.85, 1.25, 38.51], [3.73, 8.86, 38.16], [5.7, 1.28, 38.16], [7.45, 8.87, 38.13], [5.69, 5.44, 38.12], [3.41, 2.83, 37.58], [0.38, 2.83, 37.56], [5.67, 9.03, 37.51], [3.52, 10.74, 37.11], [0.26, 10.73, 37.1], [0.27, 5.36, 36.72], [3.51, 5.37, 36.71], [5.67, 3.67, 36.31], [0.38, 8.2, 36.26], [3.41, 8.2, 36.24], [5.69, 0.07, 35.69], [7.45, 3.5, 35.69], [5.7, 6.65, 35.65], [3.73, 3.49, 35.66], [3.85, 6.62, 35.31], [1.87, 3.45, 35.32], [0.13, 6.61, 35.28], [1.89, 10.03, 35.28], [4.17, 1.9, 34.74], [7.19, 1.91, 34.71], [1.91, 6.45, 34.66], [4.06, 4.74, 34.26], [7.32, 4.75, 34.26], [7.32, 10.12, 33.87], [4.06, 10.11, 33.87], [1.91, 1.07, 33.47], [7.2, 7.28, 33.41], [4.17, 7.27, 33.39], [1.89, 4.66, 32.85], [0.13, 1.24, 32.84], [1.87, 8.83, 32.81], [3.85, 1.25, 32.82], [3.73, 8.86, 32.46], [5.7, 1.28, 32.47], [7.45, 8.87, 32.44], [5.69, 5.44, 32.43], [3.41, 2.83, 31.89], [0.38, 2.83, 31.87], [5.67, 9.03, 31.82], [3.52, 10.74, 31.42], [0.26, 10.73, 31.41], [0.23, 5.37, 31.0], [3.54, 5.37, 31.0], [5.68, 3.58, 30.6], [0.39, 8.19, 30.57], [3.39, 8.2, 30.55], [5.68, 0.09, 29.94], [7.5, 3.48, 30.01], [5.69, 6.72, 29.89], [3.76, 3.48, 30.0], [3.8, 6.64, 29.56], [1.88, 3.51, 29.63], [0.07, 6.64, 29.55], [1.89, 10.22, 29.63], [4.01, 1.84, 29.09], [7.36, 1.85, 29.09], [1.9, 6.44, 28.96], [4.07, 4.73, 28.58], [7.3, 4.73, 28.58], [7.41, 9.9, 28.28], [3.96, 9.9, 28.27], [1.89, 1.14, 27.6], [7.27, 7.16, 27.6], [4.1, 7.15, 27.6], [1.89, 4.62, 27.23], [0.0, 1.39, 27.06], [1.89, 8.67, 26.61], [3.79, 1.39, 27.07], [3.85, 8.9, 26.79], [5.69, 1.13, 27.25], [7.52, 8.9, 26.79], [5.69, 5.0, 26.8], [3.74, 3.06, 26.42], [0.04, 3.06, 26.41], [5.69, 8.82, 26.11], [3.66, 10.66, 25.76], [0.12, 10.66, 25.76]], "largest_force_eV_per_A": 0.057}, "run_times": ["structure search with the learned potential PET-MAD and D3 (206 atoms): 519 s on 16 vCPUs (AMD EPYC).", "r²SCAN+rVV10 potentials and edges of a bulk crystal in our DFT code, 2 runs (2 to 36 atoms): 4 to 17 s each on 16 vCPUs (AMD EPYC).", "HSE06 band edges of a bulk crystal in our DFT code (2 atoms): 9 s on 16 vCPUs (Intel Xeon).", "HSE06 band edges of a bulk crystal in our DFT code (36 atoms): 12 s on 60 vCPUs (AMD EPYC).", "r²SCAN+rVV10 relaxation of a slab in our DFT code, 3 runs (80 to 206 atoms): 50 to 691 s each on 16 vCPUs (Intel Xeon).", "r²SCAN+rVV10 single point of a slab in our DFT code, 3 runs (80 to 206 atoms): 61 to 273 s each on 16 vCPUs (Intel Xeon)."]}